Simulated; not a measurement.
{"series": "Ordered monolayers: R = undecyl; bare Al(111); 4.84 molecules per nm²", "what_changes": "the head", "about": "These values are gathered from the members' own records, and the series may have further members that aren't given here. A pair of members is compared in the methods that have both. The methods disagree on it if two put it in opposite orders, each by more than any stated margin, and it's otherwise too close to tell if one is within that margin. Signs are counted likewise. A percentage is null where the mean size is within the margin. Agreement between methods doesn't show that they're right.", "quantities": [{"quantity": "the energy of the equation, per molecule, in eV", "methods_and_checks": ["Plane-wave PAW DFT in VASP 6.6.1, at 0 K with no vibrations. rev-vdW-DF2 relaxed the structures, and r²SCAN+rVV10, optB88-vdW and BEEF-vdW are single points on those. This slab is thin: in single points with six more planes, three layers bound 0.05 to 0.14 eV (3 to 4%) more weakly, and their changes of work function were up to 0.1 eV (8%) more negative. These calculations missed our marks against measured monolayers, as their changes of work function are off by 69 to 87%, mostly too negative, and their energies are unchecked. A second, harder search of 55 random layers found a packing over 0.1 eV lower for 3 of them, by up to 0.3 eV (16%). It moved their changes of work function, which depend strongly on the packing, by about 0.14 eV (12%) on average, and by up to 1.6 eV."], "members": [{"member": "R–COOH → RCOO* + ½ H₂", "rev-vdW-DF2": -2.61, "r²SCAN+rVV10": -2.64, "optB88-vdW": -3.12, "BEEF-vdW": -2.28}, {"member": "R–PO(OH)₂ → RPO₃H* + ½ H₂", "rev-vdW-DF2": -3.27, "r²SCAN+rVV10": -3.34, "optB88-vdW": -3.82, "BEEF-vdW": -2.67}, {"member": "R–SH → RS* + ½ H₂", "rev-vdW-DF2": -1.99, "r²SCAN+rVV10": -1.91, "optB88-vdW": -2.42, "BEEF-vdW": -1.55}], "agreement": {"margin": 0.1, "all methods": {"on_each_member's_sign": {"agree": 3, "disagree": 0}, "on_each_pair's_order": {"agree": 3, "disagree": 0}}, "r²SCAN+rVV10 against rev-vdW-DF2": {"on_each_member's_sign": {"agree": 3, "disagree": 0}, "on_each_pair's_order": {"agree": 3, "disagree": 0}, "mean_difference": -0.00667, "mean_absolute_difference_as_percent_of_the_mean_size": 2.3, "mean_absolute_difference_in_changes_between_members_as_percent_of_their_mean_size": 11.7}, "optB88-vdW against rev-vdW-DF2": {"on_each_member's_sign": {"agree": 3, "disagree": 0}, "on_each_pair's_order": {"agree": 3, "disagree": 0}, "mean_difference": -0.497, "mean_absolute_difference_as_percent_of_the_mean_size": 18.9, "mean_absolute_difference_in_changes_between_members_as_percent_of_their_mean_size": 9.4}, "BEEF-vdW against rev-vdW-DF2": {"on_each_member's_sign": {"agree": 3, "disagree": 0}, "on_each_pair's_order": {"agree": 3, "disagree": 0}, "mean_difference": 0.457, "mean_absolute_difference_as_percent_of_the_mean_size": 17.4, "mean_absolute_difference_in_changes_between_members_as_percent_of_their_mean_size": 21.1}}}, {"quantity": "the change of work function, in eV", "methods_and_checks": ["Plane-wave PAW DFT in VASP 6.6.1, at 0 K with no vibrations. rev-vdW-DF2 relaxed the structures, and r²SCAN+rVV10, optB88-vdW and BEEF-vdW are single points on those. This slab is thin: in single points with six more planes, three layers bound 0.05 to 0.14 eV (3 to 4%) more weakly, and their changes of work function were up to 0.1 eV (8%) more negative. These calculations missed our marks against measured monolayers, as their changes of work function are off by 69 to 87%, mostly too negative, and their energies are unchecked. A second, harder search of 55 random layers found a packing over 0.1 eV lower for 3 of them, by up to 0.3 eV (16%). It moved their changes of work function, which depend strongly on the packing, by about 0.14 eV (12%) on average, and by up to 1.6 eV."], "members": [{"member": "R–COOH → RCOO* + ½ H₂", "rev-vdW-DF2": -1.69, "r²SCAN+rVV10": -1.86, "optB88-vdW": -1.64, "BEEF-vdW": -1.6}, {"member": "R–PO(OH)₂ → RPO₃H* + ½ H₂", "rev-vdW-DF2": -2.05, "r²SCAN+rVV10": -2.18, "optB88-vdW": -2.0, "BEEF-vdW": -1.97}, {"member": "R–SH → RS* + ½ H₂", "rev-vdW-DF2": -0.92, "r²SCAN+rVV10": -1.01, "optB88-vdW": -0.86, "BEEF-vdW": -0.86}], "agreement": {"margin": 0.3, "all methods": {"on_each_member's_sign": {"agree": 3, "disagree": 0}, "on_each_pair's_order": {"agree": 3, "disagree": 0}}, "r²SCAN+rVV10 against rev-vdW-DF2": {"on_each_member's_sign": {"agree": 3, "disagree": 0}, "on_each_pair's_order": {"agree": 3, "disagree": 0}, "mean_difference": -0.13, "mean_absolute_difference_as_percent_of_the_mean_size": 8.4, "mean_absolute_difference_in_changes_between_members_as_percent_of_their_mean_size": 7.1}, "optB88-vdW against rev-vdW-DF2": {"on_each_member's_sign": {"agree": 3, "disagree": 0}, "on_each_pair's_order": {"agree": 3, "disagree": 0}, "mean_difference": 0.0533, "mean_absolute_difference_as_percent_of_the_mean_size": 3.4, "mean_absolute_difference_in_changes_between_members_as_percent_of_their_mean_size": 0.9}, "BEEF-vdW against rev-vdW-DF2": {"on_each_member's_sign": {"agree": 3, "disagree": 0}, "on_each_pair's_order": {"agree": 3, "disagree": 0}, "mean_difference": 0.0767, "mean_absolute_difference_as_percent_of_the_mean_size": 4.9, "mean_absolute_difference_in_changes_between_members_as_percent_of_their_mean_size": 2.7}}}]}